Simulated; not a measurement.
{"property": "segregation of a dopant, solute or vacancy to a planar fault", "host": "GaN", "host_structure": "wurtzite", "fault": "I2 stacking fault on (0 0 0 1)", "guest": "Mn on a site of Ga, at a charge of −1", "series": ["Guests on sites of Ga at the I2 stacking fault on (0 0 0 1) in wurtzite GaN"], "definition": "A segregation energy is that of the cell with the guest at a site, less that with it at the reference, 12.6 Å from the fault's middle. A negative one means that the fault binds the guest. The cell has a uniform background of opposite charge, and no free carriers. The record is for this charge alone, which needn't be the stable one. The fault is polar: in r²SCAN an electron's potential energy steps by −0.191 eV across it, as the height rises towards the cation face. So a negative guest lies 0.191 eV higher anywhere below the fault, until free carriers screen the step. Its energies are shifted to count from the crystal on the other side, with the repeated cell's own field taken out. Every method takes r²SCAN's step, so they agree more than they otherwise would.", "method": "r²SCAN, with plane waves and PAW, in a fixed periodic cell of 240 sites, in which the faults lie 26 Å apart and the guest 11.0 Å from its images. The learned potential PET-MAD, which knows no charge, relaxed 24 starts, with the guest or its neighbours pushed off each site. r²SCAN relaxed every atom, from each ideal site, shaken and without symmetry. The plane waves faded out smoothly about a cutoff of 510 eV, with Gaussian smearing of 0.01 eV, and energies are taken to zero width. The k-mesh was 2×2×1, shifted off Γ. The DFT code's search for lower electronic states ran on each final structure, and included magnetic ones. HSE06 and PBEsol repeated the main sites as single points on r²SCAN's structures, at 480 and 480 eV. The structures were scaled by 1.000 for PBEsol, which brings the pure host to that functional's own volume. There is no spin–orbit coupling, and no vibration or temperature. Neighbours are listed out to 2.37 Å, or to 1.22 times the nearest one's distance if that is more.", "known_errors": "No segregation energy has been checked against a measurement. Wider or longer cells moved ten guests' energies by 0.003 eV (3%) on average, and at most by 0.019. A search with about three times the starts, and harder shakes, changed one of 32 cases drawn at random by over 0.01 eV: an interstitial H, by 0.08. None of those guests had a lone pair.", "segregation_energy_on_the_site_nearest_the_fault's_middle_eV": {"r2SCAN": 0.057, "HSE06": 0.07, "PBEsol": 0.032}, "agreement": "The methods agree on the sign. They span 0.038, or 72% of their mean size.", "lowest_site_near_the_fault": {"height_ang": 2.92, "segregation_energy_eV": {"r2SCAN": -0.001, "HSE06": 0.005, "PBEsol": -0.017}}, "sites": [{"height_ang": 0.32, "segregation_energy_eV": {"r2SCAN": 0.057, "HSE06": 0.07, "PBEsol": 0.032}, "r2SCAN": {"without_the_guest": {"stacking": "cubic", "neighbours_ang": "3 N at 1.947, 1 N at 1.954", "bader_charge_e": 1.66}, "neighbours_ang": "3 N at 2.055, 1 N at 2.069", "move_off_the_site_ang": 0.01, "bader_charge_e": 1.3, "moment_muB": 4.29, "gap_on_a_mesh_that_misses_the_band_edges_eV": 1.47}}, {"height_ang": -2.28, "segregation_energy_eV": {"r2SCAN": 0.16, "HSE06": 0.17, "PBEsol": 0.148}, "r2SCAN": {"without_the_guest": {"stacking": "cubic", "neighbours_ang": "3 N at 1.946, 1 N at 1.954", "bader_charge_e": 1.66}, "neighbours_ang": "4 N at 2.063", "move_off_the_site_ang": 0.02, "bader_charge_e": 1.31, "moment_muB": 4.3, "gap_on_a_mesh_that_misses_the_band_edges_eV": 1.39}}, {"height_ang": 2.92, "segregation_energy_eV": {"r2SCAN": -0.001, "HSE06": 0.005, "PBEsol": -0.017}, "r2SCAN": {"without_the_guest": {"stacking": "hexagonal", "neighbours_ang": "3 N at 1.947, 1 N at 1.952", "bader_charge_e": 1.66}, "neighbours_ang": "3 N at 2.056, 1 N at 2.068", "move_off_the_site_ang": 0.0, "bader_charge_e": 1.3, "moment_muB": 4.3, "gap_on_a_mesh_that_misses_the_band_edges_eV": 1.52}}, {"height_ang": -4.87, "segregation_energy_eV": {"r2SCAN": 0.198}, "r2SCAN": {"without_the_guest": {"stacking": "hexagonal", "neighbours_ang": "3 N at 1.947, 1 N at 1.952", "bader_charge_e": 1.67}, "neighbours_ang": "4 N at 2.063", "move_off_the_site_ang": 0.01, "bader_charge_e": 1.31, "moment_muB": 4.31, "gap_on_a_mesh_that_misses_the_band_edges_eV": 1.34}}, {"height_ang": 10.69, "segregation_energy_eV": {"r2SCAN": 0.0}, "r2SCAN": {"without_the_guest": {"stacking": "hexagonal", "neighbours_ang": "3 N at 1.946, 1 N at 1.952", "bader_charge_e": 1.67}, "neighbours_ang": "4 N at 2.064", "move_off_the_site_ang": 0.01, "bader_charge_e": 1.31, "moment_muB": 4.32, "gap_on_a_mesh_that_misses_the_band_edges_eV": 1.42}}, {"height_ang": -12.64, "role": "the reference", "stands_at_eV": 0.191, "r2SCAN": {"without_the_guest": {"stacking": "hexagonal", "neighbours_ang": "3 N at 1.946, 1 N at 1.952", "bader_charge_e": 1.67}, "neighbours_ang": "4 N at 2.064", "move_off_the_site_ang": 0.01, "bader_charge_e": 1.31, "moment_muB": 4.32, "gap_on_a_mesh_that_misses_the_band_edges_eV": 1.38}}], "clean_fault_r2SCAN": {"energy_mJ_per_m2": 52.3, "expansion_along_the_normal_ang": 0.009, "volume_for_each_site_ang3": 11.38}, "perfect_crystal_r2SCAN": {"space_group": "P6_3mc (186)", "unstrained_cell_to_which_the_indices_refer": {"a_ang": 3.184, "b_ang": 3.184, "c_ang": 5.184, "alpha": 90.0, "beta": 90.0, "gamma": 120.0}, "bulk_modulus_at_fixed_shape_and_sites_GPa": 197, "unstrained_gap_eV": 2.37}, "structures_r2SCAN": {"about": "The atoms are those nearest the guest, in Å from it, with z along the fault's normal.", "cell_ang": [[9.551, -5.514, 0.0], [0.0, 11.029, 0.0], [-1.592, -0.919, 25.93]], "at_a_height_of_0.32_ang": ["Mn 0.000 0.000 0.000", "N -1.678 -0.969 -0.684", "N 0.000 1.938 -0.684", "N 1.678 -0.969 -0.684", "N 0.000 0.000 2.069", "Ga 1.586 0.916 2.593", "Ga 0.000 -1.832 2.593", "Ga -1.586 0.916 2.593", "Ga -1.600 -0.924 -2.592", "Ga 0.000 1.847 -2.592", "Ga 1.582 2.761 -0.015", "Ga 1.600 -0.924 -2.592", "Ga 3.183 -0.010 -0.015", "Ga -1.600 -2.751 -0.015", "Ga 1.600 -2.751 -0.015", "Ga -3.183 -0.010 -0.015", "Ga -1.583 2.761 -0.015"], "at_the_reference": ["Mn 0.000 0.000 0.000", "N -1.685 -0.973 -0.688", "N 1.685 -0.973 -0.688", "N 0.000 1.945 -0.688", "N 0.000 0.000 2.065", "Ga -1.586 -0.916 2.589", "Ga 1.586 -0.916 2.590", "Ga 0.000 1.831 2.589", "Ga 1.582 2.762 -0.016", "Ga 3.183 -0.011 -0.016", "Ga -1.601 -2.751 -0.016", "Ga 1.601 -2.751 -0.016", "Ga -3.183 -0.011 -0.016", "Ga -1.582 2.762 -0.016", "Ga -1.601 -0.924 -2.592", "Ga 1.601 -0.924 -2.592", "Ga 0.000 1.849 -2.593", "N 0.000 0.000 -3.244"]}, "run_times": ["r²SCAN relaxation of the perfect crystal, in the DFT code (4 atoms): 12 s on 8 vCPUs (AMD EPYC).", "r²SCAN relaxation of a fault, with single points of it and of the perfect crystal, in the DFT code, 2 runs (20 to 40 atoms): 42 to 134 s each on 16 vCPUs (AMD EPYC).", "a search of a guest's sites and forms on the learned potential PET-MAD (240 atoms): 137 s on 16 vCPUs (AMD EPYC).", "r²SCAN runs of the wide cell without a guest, in the DFT code, 2 runs (240 atoms): 34 to 125 s each on 16 vCPUs (AMD EPYC, Intel Xeon).", "r²SCAN relaxation and single point of a guest at one site, in the DFT code, 6 runs (240 atoms): 962 to 1,830 s each on 16 vCPUs (AMD EPYC, Intel Xeon).", "HSE06 single points on r²SCAN's structures, in the DFT code (240 atoms): 5,945 s on 32 vCPUs (AMD EPYC).", "PBEsol search for the perfect crystal's volume, in the DFT code (4 atoms): 4 s on 8 vCPUs (AMD EPYC).", "PBEsol single points on r²SCAN's structures, in the DFT code, 4 runs (240 atoms): 285 to 446 s each on 16 vCPUs (AMD EPYC, Intel Xeon, Intel Xeon 6975P-C)."]}